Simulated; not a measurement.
{"material": "Pnma LaYO₃(001) on F-43m ScNiSb(110)", "family": "junctions of semiconductors and insulators", "design": {"substrate": "ScNiSb", "film": "LaYO3", "fit": 1}, "method": "One abrupt interface between two stoichiometric slabs in vacuum, at 0 K, with the film strained to the substrate. Indices are on the axes of each space group's standard setting. Each crystal was relaxed beforehand in r²SCAN+rVV10 in VASP. The learned potential PET-MAD ranked its faces and endings, and with D3 chose the arrangement, and but for magnetic metals and some other magnets set the film's thinning and inner displacements and each slab's far face, which DFT holds as they are. r²SCAN+rVV10 in our DFT code (PAW, 480 eV, dipole correction) relaxed up to 6 Å on each side of the interface, and the same atoms of each slab alone, for up to three pairs of endings. The values are those of the pair with the highest work of separation less the cost of its two cuts, which is the potential's less what the bare slabs gain in DFT. Band edges are those of the unstrained bulk crystals in HSE06, plus any spin–orbit shift from r²SCAN in VASP, lined up by the atoms' potentials in each slab's middle, and followed to the interface along any field there.", "check_against_measurements": {"summary": "The valence offsets were compared with published measurements on 103 pairs, whatever face was measured, and the conduction offsets on 40, many of them derived from measured gaps. They were 0.91 and 0.93 eV off (root mean square). Half of the valence offsets were within 0.38 eV, but 19 missed by over 1 eV, and the worst by 3.9 eV. Sorted afterwards, those with a face that is said to be made neutral by a partly filled plane, or with a warning of a field, did no better than predicting no change, and those with a gap of over 6 eV were about 1.2 eV off. The work and the dipole are unchecked. About a fifth of the library was added after this comparison: most of its magnets, ordered alloys and semimetals, every crystal of over 24 atoms, and those with Pr, Nd or a noble gas.", "properties": {"valence offset": {"bar": "missed, with a mean error in a change of 0.92 eV, against a bar of 0.35 and 1.76 for predicting no change", "least_change_taken_as_resolved": "0.95 eV"}, "conduction offset": {"bar": "missed, with a mean error in a change of 0.70 eV, against a bar of 0.35 and 1.42 for predicting no change", "least_change_taken_as_resolved": "0.95 eV"}}}, "known_limit": "Our DFT code often warns that a k-mesh, which is shifted off Γ, lacks the crystal's symmetry. For 107 bulk crystals with that warning, the HSE06 gaps were within 0.1 eV of VASP's. Its effect on the slabs is untested.", "warnings": ["Nothing tests how far the two crystals would react in time, or whether this interface could be grown. Other faces, endings or oxygen contents can give very different values."], "substrate": {"formula": "ScNiSb", "space_group": "F-43m", "lattice_lengths_A": [6.066, 6.066, 6.066], "face": "(110)", "cells_in_the_ending": 1, "outer_planes_before_relaxing": "ScNiSb, ScNiSb at 2.1 Å", "on_the_relaxed_bare_face": "each element's outermost atom lies at a depth of 0.0 Å for Sb, 0.2 Å for Sc and 0.3 Å for Ni", "hse06_gap_eV": 0.36, "r2scan_rvv10_gap_without_spin_orbit_coupling_eV": 0.35, "spin_orbit_coupling_included": true, "bare_ionisation_energy_eV": 4.02, "bare_electron_affinity_eV": 3.66}, "film": {"formula": "LaYO3", "space_group": "Pnma", "lattice_lengths_A": [6.075, 8.487, 5.868], "face": "(001)", "cells_in_the_ending": 1, "outer_planes_before_relaxing": "O₂, O at 0.4 Å, La₂Y₂ at 1.1 Å, O at 1.9 Å", "on_the_relaxed_bare_face": "each element's outermost atom lies at a depth of 0.0 Å for O, 0.6 Å for La and 0.9 Å for Y", "note": "The lattice lengths are the unstrained crystal's, and the bare levels the strained film's.", "hse06_gap_eV": 6.36, "r2scan_rvv10_gap_without_spin_orbit_coupling_eV": 4.99, "spin_orbit_coupling_included": true, "bare_ionisation_energy_eV": 5.81, "bare_electron_affinity_eV": -0.54}, "fit": "1 cell of LaYO₃(001) on 2 of ScNiSb(110), with [100] along [001], in 52.0 Å² and 136 atoms; the film is strained by +1.1% and −0.1% in the plane and −0.4% along its normal", "values": {"valence_offset_eV": -3.04, "conduction_offset_eV": 2.95, "work_of_separation_J_per_m2": 2.13, "shortest_distance_across_A": 1.95, "interface_dipole_eV": -1.25, "alignment": "straddling (type I), with the lower conduction edge in ScNiSb and the higher valence edge in ScNiSb"}, "standard_errors": {}, "definitions": {"valence_offset_eV": "The film's valence edge less the substrate's.", "conduction_offset_eV": "The film's conduction edge less the substrate's.", "work_of_separation_J_per_m2": "The energy to part the interface into two relaxed slabs, with the film still strained.", "shortest_distance_across_A": "The shortest distance between an atom of the substrate and one of the film.", "interface_dipole_eV": "How far joining raises the film's levels against the substrate's, from where a common vacuum level puts them."}, "search": ["the learned potential PET-MAD, with D3's dispersion, relaxed 32 placings, and has a work of separation of 2.20 J/m² for this one", "ScNiSb ends, before relaxing and in one cell of its face, in ScNiSb, ScNiSb at 2.1 Å", "LaYO₃ ends, before relaxing and in one cell of its face, in O₂, O at 0.4 Å, La₂Y₂ at 1.1 Å, O at 1.9 Å"], "other_endings": [], "bonding": "shortest distance across 1.95 Å (O–Sc, the film's atom first); contacts within 1.17 times their covalent radii and 0.7 Å of both atoms' shortest: O–Sc 3.8 per nm² at 1.95 Å, La–Ni 3.8 per nm² at 2.90–3.19 Å, Y–Sb 3.8 per nm² at 3.30 Å", "structure": {"cell_A": [[0.0, 6.066, 0.0], [-8.578, 0.0, 0.0], [0.0, 0.0, 56.0]], "symbols": "Sc Ni Sb Sc Ni Sb Sc Ni Sb Sc Ni Sb Sc Ni Sb Sc Ni Sb Sc Ni Sb Sc Ni Sb Sc Ni Sb Sc Ni Sb Sc Ni Sb Sc Ni Sb Sc Ni Sb Sc Ni Sb Sc Ni Sb Sc Ni Sb Sc Ni Sb Sc Ni Sb Sc Ni Sb Sc Ni Sb Sc Ni Sb Sc Ni Sb O O O La Y Y La O O O O O O La Y Y La O O O O O O La Y Y La O O O O O O La Y Y La O O O O O O La Y Y La O O O O O O La Y Y La O O O O O O La Y Y La O O O", "substrate_atoms": 66, "positions_from_the_learned_potential_A": [[-4.29, 6.03, 6.8], [-2.14, 4.45, 6.89], [-4.29, 3.01, 6.59], [-2.14, 3.03, 8.85], [-4.29, 1.51, 8.89], [-2.15, 0.01, 8.87], [-4.29, 0.0, 11.01], [-2.15, 4.55, 11.01], [-4.29, 3.03, 11.01], [-2.14, 3.03, 13.14], [-4.29, 1.52, 13.14], [-2.14, 0.0, 13.14], [-4.29, 6.07, 15.28], [-2.14, 4.55, 15.28], [-4.29, 3.03, 15.28], [-2.14, 3.03, 17.42], [-4.29, 1.52, 17.42], [-2.14, 0.0, 17.42], [-4.29, 0.0, 19.57], [-2.14, 4.55, 19.57], [-4.29, 3.03, 19.57], [-2.14, 3.03, 21.71], [-4.29, 1.52, 21.71], [-2.14, 0.0, 21.71], [-4.29, 6.06, 23.85], [-2.15, 4.54, 23.83], [-4.29, 3.03, 23.84], [-2.14, 3.01, 25.97], [-4.29, 1.51, 25.95], [-2.15, 0.01, 25.96], [-4.23, 5.98, 28.19], [-2.15, 4.4, 27.87], [-4.3, 2.99, 28.17], [-8.58, 6.03, 6.8], [-6.43, 4.45, 6.89], [-8.58, 3.01, 6.59], [-6.43, 3.03, 8.85], [-0.0, 1.51, 8.89], [-6.43, 0.01, 8.87], [-8.58, 0.0, 11.01], [-6.43, 4.55, 11.01], [-0.0, 3.03, 11.01], [-6.43, 3.03, 13.14], [0.0, 1.52, 13.14], [-6.43, 0.0, 13.14], [0.0, 6.07, 15.28], [-6.43, 4.55, 15.28], [0.0, 3.03, 15.28], [-6.43, 3.03, 17.42], [0.0, 1.52, 17.42], [-6.43, 0.0, 17.42], [0.0, 0.0, 19.57], [-6.43, 4.55, 19.57], [0.0, 3.03, 19.57], [-6.43, 3.03, 21.71], [0.0, 1.52, 21.71], [-6.43, 0.0, 21.71], [-8.57, 6.06, 23.85], [-6.43, 4.54, 23.84], [-8.58, 3.03, 23.84], [-6.43, 3.02, 25.99], [-8.58, 1.51, 25.95], [-6.43, 0.01, 26.0], [-0.06, 5.99, 28.18], [-6.43, 4.47, 27.98], [-8.56, 2.99, 28.16], [-4.49, 4.06, 49.41], [-8.41, 4.06, 49.4], [-2.16, 2.36, 48.92], [-6.45, 5.05, 48.71], [-0.03, 2.03, 48.54], [-4.29, 2.03, 48.55], [-2.16, 4.74, 48.86], [-6.45, 1.39, 48.41], [-3.64, 0.04, 47.52], [-0.68, 0.04, 47.52], [-4.03, 2.82, 46.59], [-0.28, 2.8, 46.58], [-6.44, 4.53, 46.48], [-2.16, 1.49, 45.87], [-0.03, 4.87, 45.74], [-4.28, 4.88, 45.74], [-6.45, 2.17, 45.55], [-2.15, 5.19, 44.97], [-4.9, 0.63, 44.59], [-7.95, 0.59, 44.55], [-4.91, 3.66, 43.92], [-7.96, 3.63, 43.94], [-2.16, 2.18, 43.55], [-6.44, 5.14, 42.9], [-0.01, 1.81, 42.79], [-4.3, 1.81, 42.79], [-2.16, 4.55, 42.68], [-6.44, 1.45, 42.03], [-3.7, 6.02, 41.67], [-0.65, 0.0, 41.63], [-3.7, 2.99, 40.99], [-0.64, 3.03, 41.02], [-6.45, 4.48, 40.63], [-2.16, 1.51, 39.97], [-0.01, 4.84, 39.87], [-4.3, 4.84, 39.87], [-6.44, 2.11, 39.76], [-2.16, 5.21, 39.1], [-4.9, 0.63, 38.74], [-7.95, 0.59, 38.71], [-4.91, 3.66, 38.07], [-7.96, 3.63, 38.1], [-2.16, 2.18, 37.7], [-6.44, 5.14, 37.05], [-0.01, 1.81, 36.94], [-4.3, 1.81, 36.94], [-2.16, 4.55, 36.83], [-6.44, 1.45, 36.18], [-3.7, 6.02, 35.82], [-0.65, 0.0, 35.78], [-3.66, 3.1, 35.21], [-0.65, 3.12, 35.22], [-6.45, 4.5, 34.69], [-2.15, 1.52, 34.15], [-0.01, 4.87, 33.99], [-4.3, 4.87, 33.99], [-6.44, 2.09, 33.91], [-2.16, 5.18, 33.17], [-4.49, 0.93, 33.25], [-8.38, 0.93, 33.24], [-4.85, 3.75, 32.08], [-8.07, 3.77, 32.05], [-2.15, 2.24, 31.69], [-6.44, 4.9, 30.77], [-8.57, 1.73, 31.24], [-4.31, 1.73, 31.24], [-2.14, 4.55, 30.99], [-6.44, 1.12, 31.18], [-3.97, 5.88, 30.12], [-0.32, 5.89, 30.11]], "relaxed_positions_A": [[-4.29, 6.03, 6.8], [-2.14, 4.45, 6.89], [-4.29, 3.01, 6.59], [-2.14, 3.03, 8.85], [-4.29, 1.51, 8.89], [-2.15, 0.01, 8.87], [-4.29, 0.0, 11.01], [-2.15, 4.55, 11.01], [-4.29, 3.03, 11.01], [-2.14, 3.03, 13.14], [-4.29, 1.52, 13.14], [-2.14, 0.0, 13.14], [-4.29, 6.07, 15.28], [-2.14, 4.55, 15.28], [-4.29, 3.03, 15.28], [-2.14, 3.03, 17.42], [-4.29, 1.52, 17.42], [-2.14, 0.0, 17.42], [-4.29, 0.0, 19.57], [-2.14, 4.55, 19.57], [-4.29, 3.03, 19.57], [-2.14, 3.03, 21.71], [-4.29, 1.52, 21.71], [-2.14, 0.0, 21.71], [-4.3, 6.06, 23.86], [-2.14, 4.55, 23.84], [-4.29, 3.03, 23.85], [-2.15, 3.01, 25.97], [-4.29, 1.49, 25.96], [-2.15, 0.02, 25.98], [-4.22, 5.96, 28.18], [-2.15, 4.38, 27.87], [-4.3, 2.96, 28.19], [-8.58, 6.03, 6.8], [-6.43, 4.45, 6.89], [-8.58, 3.01, 6.59], [-6.43, 3.03, 8.85], [-0.0, 1.51, 8.89], [-6.43, 0.01, 8.87], [-8.58, 0.0, 11.01], [-6.43, 4.55, 11.01], [-0.0, 3.03, 11.01], [-6.43, 3.03, 13.14], [0.0, 1.52, 13.14], [-6.43, 0.0, 13.14], [0.0, 6.07, 15.28], [-6.43, 4.55, 15.28], [0.0, 3.03, 15.28], [-6.43, 3.03, 17.42], [0.0, 1.52, 17.42], [-6.43, 0.0, 17.42], [0.0, 0.0, 19.57], [-6.43, 4.55, 19.57], [0.0, 3.03, 19.57], [-6.43, 3.03, 21.71], [0.0, 1.52, 21.71], [-6.43, 0.0, 21.71], [-8.57, 6.06, 23.86], [-6.43, 4.55, 23.85], [-8.58, 3.03, 23.85], [-6.43, 3.01, 25.98], [-8.57, 1.49, 25.96], [-6.43, 0.03, 26.03], [-0.07, 5.96, 28.17], [-6.43, 4.44, 27.97], [-8.57, 2.96, 28.19], [-4.48, 4.05, 49.43], [-8.4, 4.05, 49.42], [-2.15, 2.36, 48.94], [-6.44, 5.04, 48.74], [-0.02, 2.02, 48.57], [-4.28, 2.02, 48.57], [-2.16, 4.73, 48.89], [-6.44, 1.38, 48.44], [-3.63, 0.03, 47.55], [-0.67, 0.03, 47.54], [-4.02, 2.81, 46.62], [-0.28, 2.8, 46.61], [-6.44, 4.53, 46.5], [-2.16, 1.48, 45.89], [-0.03, 4.87, 45.77], [-4.28, 4.87, 45.76], [-6.45, 2.17, 45.57], [-2.15, 5.19, 45.0], [-4.9, 0.63, 44.61], [-7.95, 0.59, 44.58], [-4.91, 3.66, 43.94], [-7.96, 3.62, 43.97], [-2.16, 2.17, 43.57], [-6.44, 5.14, 42.92], [-0.01, 1.8, 42.81], [-4.3, 1.8, 42.81], [-2.16, 4.54, 42.7], [-6.44, 1.44, 42.05], [-3.7, 6.01, 41.69], [-0.65, -0.01, 41.65], [-3.69, 2.98, 41.02], [-0.64, 3.02, 41.04], [-6.44, 4.47, 40.65], [-2.16, 1.51, 40.0], [-0.01, 4.84, 39.89], [-4.3, 4.84, 39.89], [-6.44, 2.1, 39.78], [-2.16, 5.2, 39.13], [-4.9, 0.63, 38.76], [-7.95, 0.59, 38.73], [-4.91, 3.66, 38.1], [-7.96, 3.62, 38.12], [-2.16, 2.17, 37.73], [-6.44, 5.14, 37.08], [-0.01, 1.8, 36.96], [-4.3, 1.8, 36.97], [-2.16, 4.54, 36.86], [-6.44, 1.44, 36.2], [-3.7, 6.01, 35.84], [-0.65, -0.01, 35.81], [-3.68, 3.08, 35.23], [-0.63, 3.1, 35.24], [-6.44, 4.51, 34.7], [-2.15, 1.52, 34.17], [-0.0, 4.87, 34.03], [-4.3, 4.86, 34.03], [-6.44, 2.08, 33.93], [-2.15, 5.16, 33.22], [-4.5, 0.9, 33.25], [-8.37, 0.91, 33.24], [-4.83, 3.74, 32.1], [-8.07, 3.76, 32.08], [-2.15, 2.22, 31.71], [-6.44, 4.9, 30.83], [-8.57, 1.72, 31.24], [-4.31, 1.71, 31.25], [-2.14, 4.55, 31.06], [-6.44, 1.13, 31.19], [-3.98, 5.87, 30.11], [-0.32, 5.88, 30.11]], "largest_force_eV_per_A": 0.021}, "run_times": ["structure search with the learned potential PET-MAD and D3 (136 atoms): 245 s on 16 vCPUs (Intel Xeon).", "r²SCAN+rVV10 potentials and edges of a bulk crystal in our DFT code, 2 runs (3 to 20 atoms): 5 to 8 s each on 16 vCPUs (AMD EPYC).", "HSE06 band edges of a bulk crystal in our DFT code (3 atoms): 17 s on 16 vCPUs (AMD EPYC).", "HSE06 band edges of a bulk crystal in our DFT code (20 atoms): 29 s on 60 vCPUs (AMD EPYC).", "r²SCAN+rVV10 relaxation of a slab in our DFT code, 3 runs (66 to 136 atoms): 76 to 644 s each on 16 vCPUs (AMD EPYC).", "r²SCAN+rVV10 single point of a slab in our DFT code, 3 runs (66 to 136 atoms): 71 to 353 s each on 16 vCPUs (AMD EPYC, Intel Xeon)."]}